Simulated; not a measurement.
{"property": "nucleation of a metal on a surface: a small cluster, flat against heaped", "metal": "Cu", "atoms": 5, "substrate": "Rh(111)", "series": ["Cu clusters on Rh(111), by the number of atoms", "Clusters of 5 atoms on Rh(111), by the metal", "Clusters of 5 Cu atoms, by the substrate"], "slab": "The slab was cut from the bulk crystal, and its lowest 32 atoms are held. Its cell has 64 atoms.", "method": "Plane-wave PAW DFT, with a dipole correction, a 3×3 k-mesh and 0.15 eV of Gaussian smearing, from which the energies are extrapolated to none. PBEsol (cutoff 420 eV) chose the structures. r²SCAN+rVV10 (450 eV) and RPBE (420 eV) relaxed those again wherever they give a value, with no wider search. Each of these has its own lattice constant. In the DFT code each final energy had a search for lower electronic states with collinear spins, which doesn't try every magnetic order. There is no spin–orbit, zero-point or thermal term, and no vibrations were calculated. The free atom is in each method's lowest state, which needn't be the real atom's.", "search": "The learned potentials PET-MAD-S v1.6.0 and PET-OMat-S v1.0.0 (with D3) relaxed 200 random, grown and altered starts, and any that split or came within 4.3 Å of its periodic image was dropped. PBEsol at 420 eV on a 2×2 k-mesh shifted off Γ began to relax 17 of their low structures, and went on with 6, of which 3 had the full settings. A potential also chose some of the relaxations' steps, but every structure here ends on DFT's own forces (at most 0.06 eV/Å, or 0.08 in the other relaxed methods).", "definitions": "A cluster is heaped if an atom sits on top of others, or stands over 1.2 Å above one and clearly further from the slab, so an upright one counts. Any other is called flat, and can be tilted, puckered or even three-dimensional. Either may be a saddle. One under which a bond of the slab has parted counts apart, as reacted. Reactions, alloying and defects weren't searched for. But for their difference, the energies are of the lower of flat and heaped, and a positive binding is a gain.", "known_errors": "This method missed our own marks against measurements. In r²SCAN+rVV10, dimers' binding on metals had a median error of 47% (0.09 eV; always guessing the measured median gives 34%), too strong in 6 of 14, with the right sign in 10 of 11 changes over 0.1 eV. Lone atoms' binding, nearly all on metals, had a median error of 26% (0.53 eV; always guessing the measured median gives 15%), too strong in 21 of 26, with the right sign in 48 of 62 changes over 0.1 eV. Whether the flat cluster of six is the lower gave the observed wetting in 50 of 59 pairs, and wrongly said 'wets' in 9 and 'does not wet' in 0, while guessing that metals alone are wetted gets 50. No nitride, silica or passivated face was among these. A search of twice the effort from another seed, on 25 random pairs of this sort, ended over 0.1 eV lower for 8 of 129 structures and as much higher for 1 (by at most 1.2 eV, or 11% of that one's binding against free atoms). It found 6 forms that the first hadn't, and missed 3. With a denser mesh (and a metal one layer thicker) or a wider sheet, the binding per atom of 12 clusters of four against free atoms moved by at most 0.09 eV (2%). Heaped less flat moved by at most 0.11 eV (10% of its mean size), but for one case whose new search missed the lowest heap, by 2.0 eV.", "doubts": ["Some of these results are doubtful; see the notes after them."], "energies_eV": {"heaped less flat, for the whole cluster (positive if flat is lower)": {"PBEsol": 0.95, "r²SCAN+rVV10": 0.99, "RPBE": 0.74}, "binding per atom, against lone adatoms": {"PBEsol": 0.38, "r²SCAN+rVV10": 0.39, "RPBE": 0.29}, "binding of the last atom, against a lone adatom": {"PBEsol": 0.58, "r²SCAN+rVV10": 0.61, "RPBE": 0.45}, "energy per atom over the bulk metal": {"PBEsol": 0.27, "r²SCAN+rVV10": 0.3, "RPBE": 0.17}, "binding per atom, against free atoms": {"PBEsol": 3.8, "r²SCAN+rVV10": 3.84, "RPBE": 2.87}, "binding against two clusters, of 3 and 2 atoms": {"PBEsol": 0.81, "r²SCAN+rVV10": 0.84, "RPBE": 0.61}}, "agreement_on_the_sign": {"heaped less flat, for the whole cluster (positive if flat is lower)": "all 3 methods agree", "binding per atom, against lone adatoms": "all 3 methods agree"}, "structures_in_PBEsol": {"surface_cell_ang": [[10.69, 0.0], [5.35, 9.26]], "flat": {"shape": "planar", "raised_atoms": 0, "distances_between_neighbours_ang": [2.48, 2.48, 2.49, 2.49, 2.5, 2.52, 2.52], "each_atom's_nearest_in_the_slab_ang": ["Rh 2.55, Rh 2.57, Rh 2.57", "Rh 2.49, Rh 2.55, Rh 2.59", "Rh 2.49, Rh 2.55, Rh 2.59", "Rh 2.47, Rh 2.49, Rh 2.60", "Rh 2.47, Rh 2.49, Rh 2.60"], "heights_over_the_clean_slab's_highest_atom_but_H_ang": [2.03, 2.01, 2.01, 1.98, 1.98], "largest_move_of_a_slab_atom_but_H_ang": 0.06, "bader_charge_e": 0.49, "atoms'_Hirshfeld_moments_muB": [0.0, 0.0, 0.0, 0.0, 0.0], "moment_of_the_cell_muB": 0.0, "work_function_eV": 4.52, "binding_within_the_cluster_lifted_off_and_frozen_eV": 9.13, "binding_of_that_frozen_cluster_to_the_slab_eV": 9.89, "distance_to_its_periodic_image_ang": 5.7, "atoms_from_its_middle_ang": ["Cu 0.00 -0.86 0.03", "Cu 1.25 1.28 0.01", "Cu -1.25 1.28 0.01", "Cu 2.52 -0.86 -0.02", "Cu -2.52 -0.86 -0.02"], "nearest_slab_atoms_ang": ["Rh 1.33 -1.75 -1.99", "Rh -1.33 -1.75 -1.99", "Rh 2.71 0.66 -1.98", "Rh -2.71 0.66 -1.98", "Rh 0.00 0.63 -2.04", "Rh 1.34 2.96 -1.97", "Rh -1.34 2.96 -1.97", "Rh 4.02 -1.70 -1.97", "Rh -4.02 -1.70 -1.97"]}, "heaped": {"shape": "three-dimensional", "raised_atoms": 1, "distances_between_neighbours_ang": [2.39, 2.39, 2.39, 2.39, 2.49, 2.51, 2.63, 2.63], "each_atom's_nearest_in_the_slab_ang": ["Rh 2.45, Rh 2.56, Rh 2.63", "Rh 2.45, Rh 2.57, Rh 2.63", "Rh 2.46, Rh 2.55, Rh 2.63", "Rh 2.46, Rh 2.55, Rh 2.63", "Rh 3.87"], "heights_over_the_clean_slab's_highest_atom_but_H_ang": [2.01, 2.01, 2.01, 2.01, 3.57], "largest_move_of_a_slab_atom_but_H_ang": 0.07, "bader_charge_e": 0.46, "atoms'_Hirshfeld_moments_muB": [0.0, 0.0, 0.0, 0.0, 0.0], "moment_of_the_cell_muB": 0.0, "work_function_eV": 4.56, "binding_within_the_cluster_lifted_off_and_frozen_eV": 8.99, "binding_of_that_frozen_cluster_to_the_slab_eV": 9.08, "distance_to_its_periodic_image_ang": 7.2, "atoms_from_its_middle_ang": ["Cu -0.52 -1.73 -0.31", "Cu -1.76 0.42 -0.31", "Cu 1.76 -0.43 -0.31", "Cu 0.51 1.74 -0.31", "Cu 0.00 0.00 1.24"], "nearest_slab_atoms_ang": ["Rh 0.67 -1.18 -2.38", "Rh -0.68 1.17 -2.38", "Rh 2.03 1.17 -2.28", "Rh -2.05 -1.19 -2.29", "Rh 3.34 -1.16 -2.28", "Rh 0.66 3.47 -2.28", "Rh -3.36 1.15 -2.27", "Rh -0.68 -3.49 -2.27"]}}, "lone_adatom": {"binding_against_the_free_atom_eV": {"PBEsol": 3.43, "r²SCAN+rVV10": 3.45, "RPBE": 2.58}, "in_PBEsol": {"each_atom's_nearest_in_the_slab_ang": ["Rh 2.47, Rh 2.47, Rh 2.47"], "heights_over_the_clean_slab's_highest_atom_but_H_ang": [1.91], "largest_move_of_a_slab_atom_but_H_ang": 0.04, "bader_charge_e": 0.18, "atoms'_Hirshfeld_moments_muB": [0.0], "moment_of_the_cell_muB": 0.0, "work_function_eV": 4.89}}, "free_atom's_unpaired_electrons": {"PBEsol": 1.0, "r²SCAN+rVV10": 1.0, "RPBE": 1.0}, "bulk_metal_cohesive_energy_eV": {"PBEsol": 4.08, "r²SCAN+rVV10": 4.14, "RPBE": 3.04}, "clean_slab_in_PBEsol": {"work_function_eV": 5.29}, "other_runs": "Those of the lone adatom, the clean slab and the other references are in this pair's record of two atoms, and each smaller cluster's in its own.", "notes_on_the_results": {"doubts": ["The clean slab is magnetic in r²SCAN+rVV10, which may be an artefact, and the energies there include whatever of that magnetism the metal quenches."]}, "run_times": ["search for a cluster's structures on the learned potential PET-MAD-S v1.6.0 (69 atoms): 259 s on 8 vCPUs (AMD EPYC).", "search for a cluster's structures on the learned potential PET-OMat-S v1.0.0 (69 atoms): 128 s on 8 vCPUs (Intel Xeon).", "PBEsol points of a first look at a cluster (first steps chosen on PET-MAD-S v1.6.0, corrected to them), in the DFT code, 8 runs (69 atoms): 53 to 133 s each on 8 vCPUs (AMD EPYC, Intel Xeon).", "PBEsol points of a first look at a cluster (first steps chosen on PET-OMat-S v1.0.0, corrected to them), in the DFT code, 9 runs (69 atoms): 48 to 103 s each on 8 vCPUs (AMD EPYC, Intel Xeon).", "PBEsol points that relax a cluster, with the search for lower states (first steps chosen on PET-MAD-S v1.6.0, corrected to them), in the DFT code (69 atoms): 263 s on 16 vCPUs (AMD EPYC).", "PBEsol points that relax a cluster, with the search for lower states (first steps chosen on PET-OMat-S v1.0.0, corrected to them), in the DFT code, 2 runs (69 atoms): 230 to 281 s each on 16 vCPUs (AMD EPYC).", "r²SCAN+rVV10 points that relax a cluster, with the search for lower states (first steps chosen on PET-MAD-S v1.6.0, corrected to them), in the DFT code (69 atoms): 748 s on 16 vCPUs (Intel Xeon).", "RPBE points that relax a cluster, with the search for lower states (first steps chosen on PET-MAD-S v1.6.0, corrected to them), in the DFT code (69 atoms): 404 s on 16 vCPUs (Intel Xeon).", "PBEsol single points of a cluster lifted off its slab, with the search for lower states, in the DFT code, 2 runs (5 atoms): 19 to 32 s each on 8 vCPUs (AMD EPYC, Intel Xeon).", "r²SCAN+rVV10 points that relax a cluster, with the search for lower states (first steps chosen on PET-OMat-S v1.0.0, corrected to them), in the DFT code (69 atoms): 568 s on 16 vCPUs (Intel Xeon).", "RPBE points that relax a cluster, with the search for lower states (first steps chosen on PET-OMat-S v1.0.0, corrected to them), in the DFT code (69 atoms): 338 s on 16 vCPUs (Intel Xeon)."]}